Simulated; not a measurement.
{"formula": "FrNa2SbS4", "space_group": "I-42m", "property": "Bader charges", "method": {"name": "r²SCAN+rVV10, with Bader's analysis of the density", "program": "our DFT code", "known_error": "In our tests on over 100 crystals, our DFT code's and VASP's mean charges of an element differed by 0.01 e in the median, and by about 0.3 e at most, in perchlorates, where our DFT code's match a calculation with all the electrons."}, "notes": ["A Bader charge is not an oxidation state: in a salt it's usually smaller, and in an alloy it also counts how the atoms share the space.", "Our own script averages the atoms' charges, and gives any maximum of the density on a bond between two like atoms of a non-metal or metalloid to those atoms.", "The values leave out spin–orbit coupling.", "The remaining notes are on the crystal's structure and ground state.", "Nearly all the compounds of Fr from which the hull is built are copies of like elements' compounds, so a missing competing phase is likelier than usual.", "The gap in r²SCAN+rVV10 is typically 20 to 30% too narrow, by our tests."], "structure": {"cell": {"a": 7.339, "c": 8.926}, "sites": [["Fr", "2a", 0, 0, 0], ["Na", "4d", 0, 0.5, 0.25], ["Sb", "2b", 0, 0, 0.5], ["S", "8i", 0.1858, 0.1858, 0.3511]], "relaxed_in": "r²SCAN+rVV10", "starting_structure": "a guess, made by putting other elements into another crystal's structure, with its cell estimated from like compounds, by learned potentials and a fit to DFT's volumes"}, "values": {"mean_charges_e": {"Fr": 0.81, "Na": 0.86, "Sb": 1.69, "S": -1.06}, "mean_basin_volumes_Å3": {"Fr": 41.0, "Na": 11.2, "Sb": 18.9, "S": 39.2}}, "ground_state": {"method": "r²SCAN+rVV10", "program": "our DFT code", "energy_above_hull_meV_per_atom": 12, "magnetic_order": "none"}, "run_times": {"this_property": ["Our DFT code, r²SCAN+rVV10 single point with Bader charges (8 atoms, 192 k-points): 16 s on 4 vCPUs (AMD EPYC)."]}}